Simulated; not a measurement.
{"film": "amorphous In–Zn oxide (In:Zn = 1:1)", "defect": "one F in place of an O", "series": "F atoms in place of O in amorphous In–Zn oxide (In:Zn = 1:1), from site to site", "method": "Plane-wave PAW DFT in our DFT code, at the one k-point (¼, ¼, ¼) and at the film's own fixed lattice. r²SCAN found the structures, with the middle of a smooth cutoff at 330 eV in the searches and then at 540 eV. HSE06, DD-PBE0 and HISS are single points at those structures, at 510 eV. DD-PBE0 has 1/ε∞ = 0.248 of exact exchange, by the film's calculated ε∞, and HISS is a double range-separated hybrid. An even number of electrons was relaxed without spin, and then tested for a lower magnetic state in r²SCAN, but not in the hybrids. \"HSE06, relaxed\" is no single point, but has each structure converged again in HSE06. At each charge DFT relaxed starting structures about the site. Where a first round of those gave a form of the wanted sort, with an even number of electrons, a learned potential proposed more. The lowest form of that sort was taken, which needn't be the lowest in the cell. Where hops were searched, it then settled, step by step, into any lower minimum that it reaches with its charge kept, either over less than 0.2 eV or, if that minimum is no hop away, by a way no higher than its lowest hop. The film wasn't annealed about it. At +1 it's the ion F⁻ at the chosen O's site, or within 2.5 Å of it. At −1, r²SCAN searched for a form that traps two further electrons on metals, of which one lies within 4.2 Å of that site or of the ion. Where there is none, or the level (+1/−1) lies over the conduction edge, it's a shallow donor as far as this search shows, and any such trap is at most metastable. Its starts had the ion at or beside its site, so that form and level are for an ion that has had no time to diffuse away. Parting into a neutral vacancy and a distant ion is often lower, and is estimated apart, where both were calculated. That adds the vacancy's formation energy to that of the added ion that is its cell's lowest in r²SCAN, with no interaction or barrier. Charge 0 wasn't searched, since all three traps of one electron that we tested gave it to the band in a larger cell. A hop moves the defect by over 1.5 Å, or changes which anions are bonded to each other. It keeps its charge all the way, and in r²SCAN has a barrier back of at least 0.15 eV. Ways on which the charge leaves for a band weren't aimed at, and don't count. A move of under 2.5 Å counts only if the ion both loses a metal and gains one. Changing places with an O was hardly searched. A hop may only cross the void that it's in, and leaving that can take several times as much, so the lowest doesn't show how mobile it is. Its hops were aimed at places between the film's atoms. Most leave its own site vacant, though an O may move in. Those by way of a second vacancy, which may be far lower, weren't searched. A hop's barrier is r²SCAN's highest saddle over the start, with no zero-point energy or correction for images. Where it has several, those within 0.1 eV of that one were tested too, and some lower ones, as where its prefactor is large. Its rate adds the waiting time over any of them that lengthens the wait by a quarter or more in some method. An untested one may still be the slowest. A rate is along that one way, and counts no time in any minimum but the start. A hop's end may fall further. A single hop may be undone, so these aren't the activation energies of diffusion. Climbing-image nudged elastic bands (NEBs) ran towards the likeliest neighbouring minima. A saddle was sought at each hump, and any that converged was relaxed down both sides, until saddles, or NEBs with no hump, joined the two ends, or a few rounds had run. The lowest hops found are given, with each sort of end in turn. Rates are from harmonic transition-state theory with quantum modes and no thermal expansion, times Skodje and Truhlar's tunnelling factor for a parabolic barrier. A prefactor is one saddle's rate divided by exp(−barrier/kT), so it includes the zero-point energy, which the barrier leaves out. Every method's rate has r²SCAN's prefactor, in which any other mode within 15 cm⁻¹ of zero counts as 15. The modes are the whole cell's, at the lower cutoff. Structures and charges are r²SCAN's. A way that was still unjoined after a few rounds of NEBs was dropped, unless those put it under every joined hop, in which case more were run. In, Ga and Zn count as bonded to O, F or N within 2.65, 2.35 and 2.5 Å, and to Cl within 0.35 more. Two anions are bonded within 2.1 Å, or 2.3 with Cl. A metal's count of O leaves out an added O₂. Its bond to O is broken or made if it passes that length by 0.15 Å on both sides.", "film's_making": "The film is modelled by 7 cubic, periodic and stoichiometric cells of 162 atoms, with no surface and no hydrogen of their own. A learned potential cooled each from a melt, at 10 K/ps from 1,900 to 700 K, at no pressure. 5 more of this film's cells were dropped for beginning to crystallise. r²SCAN relaxed the cells to zero pressure, though a cube keeps a shear stress of about 1 GPa, and aged them: it put a vacancy (neutral, and +2) or a proton at each O, or a hydride beside each metal atom, relaxed, undid that and relaxed again, and kept any form that was over 0.04 eV lower with no O–O or metal–metal bond. A wider search can still find lower ones. A sputtered or ALD film isn't made so, and its structure may differ.", "known_errors": "At 14 sites of seven such defects in two compositions, r²SCAN's search was repeated with about twice the starts and paths. Two, of F and Cl in an O's place, found lower starts and hadn't ended. Of the others' 14 lowest barriers, eight stayed within 0.05 eV, and six fell, by 3 to 23%, so a lower hop is often missed. Converged again in cells four times as large, in r²SCAN at the lower cutoff, 13 barriers moved by 0.06 eV (root mean square; 4% of their mean), and one of them by about 20%. Another, which moves 26 atoms, didn't converge there. At the same structures, 94 r²SCAN barriers, none of them O₂'s, differed in VASP by 0.05 eV (root mean square; 4% of their mean), and the oxide ion's by 9%. Against the RPA at the same structures, 131 barriers of F, Cl, N₂ and the oxide ion differed by 8% in r²SCAN, 4% in HSE06, 5% in DD-PBE0 and 14% in HISS (root mean squares, over their mean of 1.3 eV). These defects' prefactors weren't tested, and nor was the harmonic approximation.", "lab_check": "We know of no measured barrier or rate that is surely this defect's, so these values are unchecked.", "cell": {"atoms": "In36 Zn36 O90", "side_Å": 12.78, "film's_density_g/cm³": 6.32}, "site": "cell 6, site 148 (In2Zn2), an O that was chosen at random, apart from its cell's others", "charges": [{"charge": "+1", "start": {"it_is": "a fluoride ion", "its_anions": [{"atom": "F", "its_metals_(and_how_many_O_each_has)": "Zn at 2.10 Å (3 O), In at 2.15 Å (4 O), In at 2.19 Å (5 O)", "Bader_charge_e": -0.8}]}, "search": "18 relaxations at neighbouring places, 15 NEBs and 15 saddles, some of which may be the same", "hops": [{"hop": "F moves to another place", "its_move_Å": 1.92, "its_metals": {"kept": "In2", "lost": "Zn", "gained": "Zn2"}, "from_its_site_at_the_start_and_the_end_Å": [0.4, 1.5], "an_O_ends_within_1_Å_of_where_it_was": false, "saddles_on_the_way": 1, "film's_change": {"furthest_move": "O by 2.05 Å", "move_over_0.5_Å": "5 O, 1 F and 4 Zn", "bonds_broken": "5 Zn–O", "bonds_made": "3 In–O and 3 Zn–O"}, "saddle": {"its_unstable_mode_moves_most": "O", "its_anions": [{"atom": "F", "its_metals_(and_how_many_O_each_has)": "Zn at 2.13 Å (3 O), In at 2.19 Å (6 O), In at 2.23 Å (5 O)", "Bader_charge_e": -0.8}], "moving_O's_metals": "Zn at 2.02 Å (4 O), In at 2.07 Å (5 O), In at 2.07 Å (5 O), In at 2.63 Å (6 O)", "atoms_within_3.5_Å_of_the_moving_O_xyz": "O 0.00 0.00 0.00; Zn -1.89 0.14 0.70; In 0.39 1.28 -1.57; In 0.32 -1.76 1.05; F -0.02 -0.13 2.53; In 0.84 1.74 1.79; O -2.08 1.66 -0.44; O -1.88 -2.00 0.48; O 1.40 2.50 -0.12; O 2.45 -1.38 0.93; Zn -1.22 -1.14 -2.61; O 2.43 0.55 -2.04; Zn 2.90 -1.05 -1.02; O -0.34 0.34 -3.39"}, "end": {"it_is": "a fluoride ion", "its_anions": [{"atom": "F", "its_metals_(and_how_many_O_each_has)": "Zn at 2.05 Å (3 O), In at 2.13 Å (5 O), Zn at 2.16 Å (3 O), In at 2.59 Å (5 O)", "Bader_charge_e": -0.81}]}, "end_over_the_start_eV": {"r²SCAN": 1.03, "HSE06": 1.17, "DD-PBE0": 1.17, "HISS": 1.35, "HSE06, relaxed": 1.17}, "barrier_eV": {"r²SCAN": 1.25, "HSE06": 1.38, "DD-PBE0": 1.38, "HISS": 1.55, "HSE06, relaxed": 1.38}, "barrier's_range_across_methods": {"eV": 0.3, "percent_of_their_mean": 22}, "notes": ["It has no rates, as the start or the saddle has another imaginary mode, or the saddle none."]}], "barriers_of_the_other_hops_that_were_found,_in_r²SCAN_at_the_lower_cutoff_eV": [2.28, 2.71, 2.81, 2.89, 3.15, 3.48], "notes": ["r²SCAN's search also met a minimum 0.29 eV under the start, with the defect 3.1 Å away and 4 of the atoms moved by over 0.5 Å."]}], "note_on_the_runs": "A run of rough relaxations has up to four, with the time of all and the steps of the longest.", "run_times": ["rough r²SCAN relaxations of a search, in our DFT code, 5 runs (162 atoms): 442 to 840 s each on 4 vCPUs (AMD EPYC, Intel Xeon).", "rough r²SCAN bands, with their saddles and descents, in our DFT code, 15 runs (162 atoms): 172 to 7,888 s each on 4 vCPUs (AMD EPYC, Intel Xeon).", "r²SCAN saddle search and single point, in our DFT code (162 atoms): 232 s on 8 vCPUs (AMD EPYC).", "single points in HSE06, DD-PBE0, HISS, with the search for lower states, in our DFT code, 2 runs (162 atoms): 639 to 768 s each on 16 vCPUs (AMD EPYC).", "HSE06 saddle search and single point, in our DFT code (162 atoms): 2,021 s on 16 vCPUs (Intel Xeon).", "r²SCAN relaxation and single point, in our DFT code (162 atoms): 247 s on 8 vCPUs (Intel Xeon).", "HSE06 relaxation and single point, in our DFT code (162 atoms): 523 s on 16 vCPUs (Intel Xeon).", "the whole cell's rough r²SCAN force constants, by finite differences, in our DFT code, 2 runs (162 atoms): 191 to 212 s each on one H100."]}